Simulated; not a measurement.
{"series": "Wet etching by HF₂⁻ with NH₄⁺, with 3 further water molecules: Si–H, with SiH₃ or GeH₃ on the centre", "what_changes": "the number of GeH₃ groups on the centre", "about": "These values are gathered from the members' own records, and the series may have further members that aren't given here. A pair of members is compared in the methods that have both. The methods disagree on it if two put it in opposite orders, each by more than any stated margin, and it's otherwise too close to tell if one is within that margin. Signs are counted likewise. A percentage is null where the mean size is within the margin. Agreement between methods doesn't show that they're right.", "quantities": [{"quantity": "the free-energy barrier at 25 °C, in kJ/mol, as the largest rise from the separate reactants, their complex or an intermediate", "methods_and_checks": ["Each cluster is a free molecule, whose name gives the bond that breaks after a dash, or as atoms 1 and 2 of its SMILES, and one step's rate isn't a film's etch rate. The functionals' values are def2-TZVPD single points by PySCF 2.15.1, in SMD water unless another continuum is named, on B3LYP-D4's structures, which a learned potential proposed, and with B3LYP-D4's vibrations. Any CCSD(T) is Psi4 1.11's DLPNO, with MP2's correction to the basis limit and ωB97M-V's solvation. The separate reactants are the cluster alone, and the etchant with its waters, each at 1 mol/L but for water, which is pure. Every method's barrier is along the path whose top is the lowest found by ωB97M-V, though it may start from a minimum beside that path, and every method's highest free energy is on that same path, which needn't be the lowest by the other methods. These calculations missed their check against measurements. ωB97M-V's barriers are 13 kJ/mol (17%) off on average for molecules in water, and order 49 of 53 clearly different pairs rightly, but its differences are about as far off as the measured ones are large. Against films' etch rates it's 27 kJ/mol (30%) off for Si, Ge and their compounds, and 44 (54%) too low for metals' oxides. It orders only 24 of 35 clear pairs of films rightly, and wrongly makes nitride faster than silica in dilute HF, and Ge slower than Si in H₂O₂.", "The etchant's parts start together, and the cost of bringing them together from a dilute bath is left out."], "members": [{"member": "Si(SiH₃)₃–H", "note": "Associative. Its zero leaves out the coming together of HF₂⁻ and NH₄⁺ from a dilute bath, whose free energy is +11 kJ/mol by ωB97M-V at 1 mol/L, from three waters round each.", "ωB97M-V": 88.8, "PBE0-D3(BJ)": 87.2, "r²SCAN-D4": 82.9, "LC-ωPBE-D3(BJ)": 91.5, "ωB97M-V in C-PCM": 94.4}, {"member": "Si(GeH₃)₃–H", "note": "Associative. Its zero leaves out the coming together of HF₂⁻ and NH₄⁺ from a dilute bath, whose free energy is +11 kJ/mol by ωB97M-V at 1 mol/L, from three waters round each.", "ωB97M-V": 88.7, "PBE0-D3(BJ)": 87.1, "r²SCAN-D4": 79.3, "LC-ωPBE-D3(BJ)": 91.7, "ωB97M-V in C-PCM": 95.0}], "agreement": {"margin": 4.0, "all methods": {"on_each_member's_sign": {"agree": 2, "disagree": 0}, "on_each_pair's_order": {"agree": 0, "disagree": 0, "too_close_to_tell": 1}}, "PBE0-D3(BJ) against ωB97M-V": {"on_each_member's_sign": {"agree": 2, "disagree": 0}, "on_each_pair's_order": {"agree": 0, "disagree": 0, "too_close_to_tell": 1}, "mean_difference": -1.6, "mean_absolute_difference_as_percent_of_the_mean_size": 1.8, "mean_absolute_difference_in_changes_between_members_as_percent_of_their_mean_size": null}, "r²SCAN-D4 against ωB97M-V": {"on_each_member's_sign": {"agree": 2, "disagree": 0}, "on_each_pair's_order": {"agree": 0, "disagree": 0, "too_close_to_tell": 1}, "mean_difference": -7.65, "mean_absolute_difference_as_percent_of_the_mean_size": 8.6, "mean_absolute_difference_in_changes_between_members_as_percent_of_their_mean_size": null}, "LC-ωPBE-D3(BJ) against ωB97M-V": {"on_each_member's_sign": {"agree": 2, "disagree": 0}, "on_each_pair's_order": {"agree": 0, "disagree": 0, "too_close_to_tell": 1}, "mean_difference": 2.85, "mean_absolute_difference_as_percent_of_the_mean_size": 3.2, "mean_absolute_difference_in_changes_between_members_as_percent_of_their_mean_size": null}, "ωB97M-V in C-PCM against ωB97M-V": {"on_each_member's_sign": {"agree": 2, "disagree": 0}, "on_each_pair's_order": {"agree": 0, "disagree": 0, "too_close_to_tell": 1}, "mean_difference": 5.95, "mean_absolute_difference_as_percent_of_the_mean_size": 6.7, "mean_absolute_difference_in_changes_between_members_as_percent_of_their_mean_size": null}}}, {"quantity": "the path's highest free energy above the separate reactants at 25 °C, in kJ/mol", "methods_and_checks": ["Each cluster is a free molecule, whose name gives the bond that breaks after a dash, or as atoms 1 and 2 of its SMILES, and one step's rate isn't a film's etch rate. The functionals' values are def2-TZVPD single points by PySCF 2.15.1, in SMD water unless another continuum is named, on B3LYP-D4's structures, which a learned potential proposed, and with B3LYP-D4's vibrations. Any CCSD(T) is Psi4 1.11's DLPNO, with MP2's correction to the basis limit and ωB97M-V's solvation. The separate reactants are the cluster alone, and the etchant with its waters, each at 1 mol/L but for water, which is pure. Every method's barrier is along the path whose top is the lowest found by ωB97M-V, though it may start from a minimum beside that path, and every method's highest free energy is on that same path, which needn't be the lowest by the other methods. These calculations missed their check against measurements. ωB97M-V's barriers are 13 kJ/mol (17%) off on average for molecules in water, and order 49 of 53 clearly different pairs rightly, but its differences are about as far off as the measured ones are large. Against films' etch rates it's 27 kJ/mol (30%) off for Si, Ge and their compounds, and 44 (54%) too low for metals' oxides. It orders only 24 of 35 clear pairs of films rightly, and wrongly makes nitride faster than silica in dilute HF, and Ge slower than Si in H₂O₂.", "The etchant's parts start together, and the cost of bringing them together from a dilute bath is left out."], "members": [{"member": "Si(SiH₃)₃–H", "ωB97M-V": 88.8, "PBE0-D3(BJ)": 87.2, "r²SCAN-D4": 82.9, "LC-ωPBE-D3(BJ)": 91.5, "ωB97M-V in C-PCM": 94.4}, {"member": "Si(GeH₃)₃–H", "ωB97M-V": 88.7, "PBE0-D3(BJ)": 87.1, "r²SCAN-D4": 79.3, "LC-ωPBE-D3(BJ)": 91.7, "ωB97M-V in C-PCM": 95.0}], "agreement": {"margin": 4.0, "all methods": {"on_each_member's_sign": {"agree": 2, "disagree": 0}, "on_each_pair's_order": {"agree": 0, "disagree": 0, "too_close_to_tell": 1}}, "PBE0-D3(BJ) against ωB97M-V": {"on_each_member's_sign": {"agree": 2, "disagree": 0}, "on_each_pair's_order": {"agree": 0, "disagree": 0, "too_close_to_tell": 1}, "mean_difference": -1.6, "mean_absolute_difference_as_percent_of_the_mean_size": 1.8, "mean_absolute_difference_in_changes_between_members_as_percent_of_their_mean_size": null}, "r²SCAN-D4 against ωB97M-V": {"on_each_member's_sign": {"agree": 2, "disagree": 0}, "on_each_pair's_order": {"agree": 0, "disagree": 0, "too_close_to_tell": 1}, "mean_difference": -7.65, "mean_absolute_difference_as_percent_of_the_mean_size": 8.6, "mean_absolute_difference_in_changes_between_members_as_percent_of_their_mean_size": null}, "LC-ωPBE-D3(BJ) against ωB97M-V": {"on_each_member's_sign": {"agree": 2, "disagree": 0}, "on_each_pair's_order": {"agree": 0, "disagree": 0, "too_close_to_tell": 1}, "mean_difference": 2.85, "mean_absolute_difference_as_percent_of_the_mean_size": 3.2, "mean_absolute_difference_in_changes_between_members_as_percent_of_their_mean_size": null}, "ωB97M-V in C-PCM against ωB97M-V": {"on_each_member's_sign": {"agree": 2, "disagree": 0}, "on_each_pair's_order": {"agree": 0, "disagree": 0, "too_close_to_tell": 1}, "mean_difference": 5.95, "mean_absolute_difference_as_percent_of_the_mean_size": 6.7, "mean_absolute_difference_in_changes_between_members_as_percent_of_their_mean_size": null}}}]}